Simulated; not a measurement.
{"reaction": "SiH(N(CH3)2)3 + Si2H6 → SiH2(N(CH3)2)2 + CH3N(CH3)SiH2SiH3", "what": "Exchange of ligands in the gas: N(CH3)2 on Si changes places with H on the Si of Si2H6.", "about": "One reaction of two uncharged molecules in the gas. The first is a precursor for atomic layer or chemical vapour deposition, a fragment of one or the product of its earlier exchanges, and the other a co-reactant, etchant, by-product or radical that it may meet. Such reactions run where doses overlap, and are only analogues of those on a surface. The reaction was listed by rule, so the same pair may react faster in another way, and its molecules may never have been made. Each is taken as a monomer, though some, such as BH3 and many of Al's, dimerise. Formulas show which atoms are joined, and no multiple bonds.", "method": {"program": "PySCF 2.15.1, in Gaussian basis sets with density fitting. Elements beyond Kr have scalar-relativistic core potentials, and lighter ones no relativity.", "search": "The learned potential OrbMol-v2 searched each molecule's shapes, conformers and spins. It sought the path from random guesses with the bonds half made, and by drawing the free molecules together, and followed each saddle down on both sides. Isomers of one complex are taken to interconvert freely.", "structures": "The lowest few forms of each molecule and the lowest path's saddles were relaxed in ωB97X-D3(BJ), in def2-TZVP with def2-SVP on C and H. So were that path's intermediates, and the reactants' complex and the deepest one where the potential binds them by over 34 kJ/mol, in one whole spin. That functional also gave the harmonic vibrations (by finite differences), the dipoles, the Mayer bond orders and the Hirshfeld charges, whose free atoms are spherical, spin-restricted Hartree–Fock ones.", "energies": "Single points on those structures in def2-TZVPD, with no counterpoise correction. ωB97M-V is the main method, and each molecule has the spin that is lowest in it. Open shells are unrestricted, and so is a singlet saddle, pair's complex or molecule with a partly filled d shell, where ωB97X-D3(BJ) finds that lower. Those states were tested for stability only in that functional, from which the others start. The d⁰ molecules of Cr, Ru and Os were tested too, unless a doubt says otherwise, but are taken as open shells only where all four functionals prefer that by 8 kJ/mol or more, since exact exchange favours it. Other singlet molecules are restricted and untested. r²SCAN has no exact exchange, and usually puts barriers too low. Spin–orbit coupling is left out, but for the levels of free O, OH and halogen atoms, which are from separate first-order PBE0 runs in our DFT code.", "thermal_terms": "Ideal gases at 1 bar, of rigid rotors with unscaled harmonic vibrations, each in one conformer. The entropy of modes under about 100 cm⁻¹ is damped by Grimme's formula. All the methods share these terms.", "rates": "Transition-state theory from the free reactants over each saddle, with Eckart's tunnelling. That is in series with their meeting, as hard spheres 5 Å across, and with the products' parting, by detailed balance with such a meeting (or for a single product, with its falling apart at kT/h). They're forward rates, in the limit of high pressure, with any complex in a steady state. An error of 10 kJ/mol changes one eightfold at 300 °C. The shared entropies' error can be tenfold too, and isn't in the spread."}, "known_errors": ["Against measurements on small molecules, ωB97M-V missed three of our five marks. Its reaction enthalpies are off by 7 kJ/mol on average (8%) in 27 cases with no transition metal, which passed, and by 20 (24%) in 14 with one, which missed. Its 16 rates of abstraction are off threefold on average, which passed. Its 12 other rates are off twentyfold, and their changes between like cases by 106%, which missed. The worst are its only two of transition metals: Ti(NMe2)4 with NH3 is ten million times too slow, for no known reason, and Fe(CO)4 with H2, which changes spin, 20,000 times too fast. Its 20 activation energies are off by 7 kJ/mol (42%), which missed. In that order CCSD(T), which lacks that Ti case, is off by 6%, 16%, elevenfold, eightfold and 21%. Four more cases have no calculated rate. Nearly all the rates are of silanes and germanes, and none is of Mo, W, Ru, Rh or Ir, nor of an exchange between centres, a silylation, an addition to an oxo or a transfer of O.", "In 47 random cases with a rate, most of them small, a separate search from other random starts gave one over ten times higher in 1 (2%), by 300,000 times, and over ten times lower in 2.", "DFT refines only the potential's lowest saddle for a stage, unless that fails. "], "molecules": {"SiH(N(CH3)2)3": {"spin": "singlet", "reacting_bonds": ["Si–N 1.72 Å, order 1.14"], "charges_e": ["Si +0.41"], "dipole_D": 1.03, "symmetry_number": 3}, "Si2H6": {"spin": "singlet", "reacting_bonds": ["Si–H 1.49 Å, order 0.95"], "charges_e": ["Si +0.20"], "dipole_D": 0.0, "symmetry_number": 6}, "SiH2(N(CH3)2)2": {"spin": "singlet", "reacting_bonds": ["Si–H 1.49 Å, order 0.94"], "charges_e": ["Si +0.38"], "dipole_D": 0.93, "symmetry_number": 2}, "CH3N(CH3)SiH2SiH3": {"spin": "singlet", "reacting_bonds": ["Si–N 1.72 Å, order 1.12"], "charges_e": ["Si +0.26"], "dipole_D": 1.26, "symmetry_number": 1}}, "reaction_enthalpy_at_298_K_kJ_mol": {"ωB97M-V": 33.1, "PW6B95-D3(BJ)": 28.9, "PBE0-D3(BJ)": 30.4, "r²SCAN-D4": 32.4, "range": "4.2 kJ/mol, 13% of their mean size", "signs": "agree"}, "of_which_zero_point_kJ_mol": 1.8, "reaction_entropy_at_298_K_J_mol_K": 36.1, "ωB97M-V_reaction_free_energy_at_1_bar_kJ_mol": {"100 °C": 19.8, "200 °C": 16.6, "300 °C": 13.4, "400 °C": 10.3}, "paths": [{"whole_spin": "singlet", "tries": 184, "path": "The lowest found. A lower one may exist.", "stages": [{"saddle_between": "the reactants' complex and the products' complex, by descents in DFT", "imaginary_mode_cm-1": "267i", "enthalpy_over_the_free_reactants_at_298_K_kJ_mol": {"ωB97M-V": 90.7, "PW6B95-D3(BJ)": 82.8, "PBE0-D3(BJ)": 82.3, "r²SCAN-D4": 90.5, "range": "8.4 kJ/mol, 10% of their mean size", "signs": "agree"}, "of_which_zero_point_kJ_mol": 13.3, "entropy_at_298_K_J_mol_K": -194.6, "parting": ["Si–N 1.85 Å, order 0.78", "Si–H 1.61 Å, order 0.60"], "forming": ["Si–H 1.88 Å, order 0.26", "Si–N 1.97 Å, order 0.61"], "charge_on_the_first_reactants_atoms_e": 0.2, "structure_Å": "C 0.00 0.00 0.00; H 0.71 0.84 -0.09; H -0.36 -0.27 -1.01; H -0.86 0.32 0.62; N 0.68 -1.16 0.60; C -0.30 -2.22 0.89; H -0.85 -2.48 -0.03; H -1.02 -1.89 1.66; H 0.22 -3.12 1.26; Si 1.70 -0.81 2.09; H 0.70 0.10 2.75; N 1.79 -2.05 3.28; C 1.03 -1.95 4.51; H 0.36 -2.83 4.64; H 0.41 -1.05 4.52; H 1.69 -1.92 5.39; C 2.62 -3.24 3.27; H 2.01 -4.16 3.36; H 3.34 -3.23 4.11; H 3.19 -3.32 2.33; N 3.01 0.27 1.76; C 2.83 1.70 1.98; H 1.79 1.99 1.81; H 3.11 2.00 3.01; H 3.46 2.27 1.27; C 4.38 -0.16 2.03; H 5.10 0.44 1.45; H 4.64 -0.06 3.10; H 4.52 -1.21 1.74; Si 3.35 -0.18 -1.35; H 3.48 -0.39 -2.83; H 2.72 1.16 -1.18; H 4.73 -0.12 -0.81; Si 2.13 -1.95 -0.48; H 2.96 -3.19 -0.75; H 1.06 -2.26 -1.51; H 2.68 -2.01 1.03"}]}], "rates": {"°C": [100, 200, 300, 400], "log10_rate_constant_cm3_per_molecule_and_s": {"ωB97M-V": [-29.3, -26.4, -24.5, -23.1], "PW6B95-D3(BJ)": [-28.1, -25.5, -23.8, -22.5], "PBE0-D3(BJ)": [-28.1, -25.5, -23.7, -22.5], "r²SCAN-D4": [-29.2, -26.4, -24.5, -23.1], "range": [1.2, 0.9, 0.8, 0.6]}, "ωB97M-V_log10_chance_per_collision": [-19.8, -17.0, -15.1, -13.8], "ωB97M-V_limited_at_300_°C_by": "a saddle", "ωB97M-V_tunnelling_factor_at_the_highest_saddle": [1.0, 1.0, 1.0, 1.0]}, "run_times": ["search over shapes, conformers and spins, with the learned potential OrbMol-v2 (29 atoms): 83 s on 16 vCPUs (AMD EPYC).", "ωB97X-D3(BJ) relaxations and vibrations, and single points in four functionals, in PySCF (29 atoms): 1,733 s on 16 vCPUs (AMD EPYC).", "search over shapes, conformers and spins, with the learned potential OrbMol-v2, 3 runs (8 to 21 atoms): 16 to 109 s each on 4 vCPUs (AMD EPYC, Intel Xeon).", "ωB97X-D3(BJ) relaxations and vibrations, and single points in four functionals, in PySCF (8 atoms): 60 s on 4 vCPUs (AMD EPYC).", "ωB97X-D3(BJ) relaxations and vibrations, and single points in four functionals, in PySCF, 2 runs (16 to 21 atoms): 372 to 731 s each on 8 vCPUs (AMD EPYC).", "search for a reaction's path, with the learned potential OrbMol-v2, 2 runs (37 atoms): 1,618 to 3,122 s each on 16 vCPUs (AMD EPYC, Intel Xeon).", "ωB97X-D3(BJ) saddle search and vibrations, and single points in four functionals, in PySCF (37 atoms): 12,634 s on 16 vCPUs (AMD EPYC)."]}